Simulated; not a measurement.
{"capacitor": "A film of polar (Pca2₁) Hf₀.₅Zr₀.₅O₂ (001), 8 cation planes thick, at the polar bulk's lattice, between Hf-ended HfN(111) electrodes, polarised upwards, with one O moved from the film's outermost layer into the electrode at the top face", "model": "It's a periodic stack at 0 K, which starts as one domain with abrupt, coherent interfaces, though the search may move their outermost anions. One slab of the electrode joins the film's top to the next image's bottom, which shorts the capacitor. The cell's area is 79.2 Å², each plane has 6 of the film's cations, and the electrodes are strained onto it. The alloy is one ordered arrangement, with the same composition in every layer, so its gap can differ from a random alloy's. Unless a change is named, the film starts stoichiometric, with each face ending in half of a plane of O, one for each outermost cation. Polarisation is counted from the cubic fluorite's, with every O kept between its two planes of cations.", "method": "Plane-wave PAW DFT in VASP 6.6.1 at 520 eV, with 2 irreducible k-points, Gaussian smearing of 0.15 eV and no spin. For each face the learned potential PET-MAD proposed structures, from a basin-hopping search of the registry and the outermost atoms' places, at one orientation of the electrode. Where it found several low ones, they were ranked by three DFT steps each, in a film of 6 cation planes whose middle was held as in the bulk. The whole stack's atoms and its third cell vector were then relaxed in r²SCAN+rVV10, with PET-MAD proposing the steps. Every other method is a single point on that structure. In that relaxed stack PET-MAD tried 18 anions to take, 24 places for the atom and 99 starts in which it takes the site of one of the electrode's own non-metal atoms, which goes to the face. After three DFT steps its best starts had 5.85 eV, 5.98 eV and 0.00 eV over the one that was relaxed in r²SCAN+rVV10, as a neutral cell. The defect repeats every 79 Å² (1.3×10¹⁴ cm⁻²), with its nearest image 5.2 Å away. A defect can trade electrons with the electrodes, and a charged one is then a sheet of charge, which can cost more than a dilute one would. No atom enters or leaves the cell. Where atoms took each other's sites, the defect is given where it ended. The emptied site is carried with the cation planes beside it. The bands' shifts are those of the electrostatic potential at the cations. A barrier is the distance from the Fermi level to the film's band edge, extrapolated to its outermost cations along the straight line of the electrostatic potential at its middle's atoms, whose slope is the field. In a polar (001) fluorite that line is fitted with a tail from each face, which falls to 31% a plane, so its field is the one that the middle would have without the faces' distortions. r²SCAN+rVV10's edges are those of a crystal that repeats the film's middle, on a Γ-centred mesh and without spin–orbit coupling. A layer's offset is null where it lacks a fifth or more of the bulk's anions. The outermost layer has the O on both sides of the outermost cations.", "known_errors": "Against measurements of which electrode takes more oxygen from Hf₀.₅Zr₀.₅O₂, three of four pairs are in the right order, which just misses our mark. TiN rightly comes before RuO₂, Mo and Pt, but W wrongly comes after Pt, by 0.3 eV (9%). Faces of nearly the same energy can have very different barriers, and the search can miss a lower one. Between HfO₂, Hf₀.₅Zr₀.₅O₂ and ZrO₂ on one electrode, beyond the usual shift between those films, 30% of the barriers differed by over 0.25 eV (14% of their mean), and the worst by 2.5 eV, which can reverse the change on switching. So such a difference may come from the face that was found, and not from the film or electrode.", "numerical_checks": "The relaxation took 7 DFT points, and left a largest force of 0.014 eV/Å. A single point with spin ended with moments of up to 0.23 µB, on Zr, and an energy 0.014 eV a cell lower.", "doubts": ["The electrode is strained by up to 5.3%.", "Some of these results are doubtful; see the notes after them."], "the_film's_bulk": {"lattice": "stress-free", "atoms_in_its_cell": 12, "that_cell's_r²SCAN+rVV10_edges_A": [5.245, 5.035, 5.057], "angles_deg": [90.0, 90.0, 90.0], "gaps_eV": {"r²SCAN+rVV10": 4.59, "PBEsol": 4.03, "LDA": 3.97, "RPBE": 4.14, "TASK": 5.33, "HSE06": 5.75}, "the_polar_phase's_r²SCAN+rVV10_polarisation_across_the_film_uC_per_cm2": 54.7, "its_PBEsol_optical_permittivity": 5.22}, "the_electrodes": {"crystal": "rock-salt HfN", "face": "Hf-ended HfN(111)", "r²SCAN+rVV10_bulk_a_b_c_A": [4.513, 4.513, 4.513], "principal_strains_to_fit_the_film_percent": [-5.1, -5.3], "atomic_planes": 7, "atoms_in_its_first_plane": {"Hf": 10}}, "an_exchange_of_atoms": "The moved O has taken the site of one of the electrode's N, which ended 6.1 Å from the emptied site, at a height of 18.7 Å. So the energy is that of this exchange, which can be several eV under that of a vacancy and an interstitial.", "energy_to_make_it_eV": {"r²SCAN+rVV10": 0.63, "PBEsol": 0.63, "LDA": 0.71, "RPBE": 0.35, "the_methods_agree_in_sign": "yes", "PBEsol_on_a_finer_k-mesh": 0.66, "r²SCAN+rVV10_with_spin": 0.65}, "without_the_defect": {"outcome": "It stays polar, with 91% of the bulk's polarisation across its middle, though at a face it became distorted.", "r²SCAN+rVV10_barriers_at_the_bottom_and_top_eV": {"for_electrons": [0.94, 0.41], "for_holes": [3.64, 4.17]}, "r²SCAN+rVV10_upward_field_MV_per_cm": -3.0}, "r²SCAN+rVV10_surroundings": {"the_emptied_site": {"height_above_the_bottom_cation_plane_A": 16.23, "its_nearest_atoms_before_A": "Zr 2.10; Hf 2.13; Zr 2.15; Hf 2.19; O 2.41; O 2.47; O 2.57; O 2.70", "and_after_A": "Zr 1.95; Hf 2.03; Hf 2.05; Zr 2.09; O 2.30; O 2.45; O 2.49; O 2.64"}, "the_moved_or_added_atom": {"height_above_the_bottom_cation_plane_A": 21.49, "its_nearest_atoms_A": "Hf 2.26; Hf 2.28; Hf 2.29; Hf 2.29; Hf 2.29; Hf 2.31; N 2.95; N 2.98", "Bader_charge_e": -1.45, "depth_past_the_electrode's_first_plane_of_metal_A": 1.26}, "electrons_that_the_electrode's_own_atoms_gain_at_the_bottom_and_top_by_Bader": [-0.03, -0.45], "cation_planes_from_the_bottom": {"height_A": [0.0, 2.49, 5.03, 7.56, 10.1, 12.64, 15.15, 17.44], "cations'_offset_above_their_layer's_anions_A": [null, 0.25, 0.26, 0.26, 0.26, 0.26, 0.19, null], "that_offset_in_the_bulk_A": [0.29, 0.29, 0.29, 0.29, 0.29, 0.29, 0.29, 0.29], "states_at_the_Fermi_level_per_eV_and_cation": [0.16, 0.015, 0.0012, 0.00037, 0.0018, 0.019, 0.1, 0.28], "cations'_mean_Bader_charge_e": [2.26, 2.67, 2.67, 2.67, 2.67, 2.64, 2.4, 2.07], "that_offset_without_the_defect_A": [null, 0.25, 0.26, 0.26, 0.26, 0.26, 0.18, null], "the_defect's_shift_of_the_bands_against_the_Fermi_level_eV": [0.01, 0.0, 0.0, 0.01, 0.02, 0.03, 0.15, 0.01]}}, "r²SCAN+rVV10_structure": {"formula": "O96Hf64Zr24N30", "cell_A": [[5.245, 0.0, 0.0], [0.005, 15.105, 0.0], [1.447, 5.57, 31.309]], "only_these_atoms_are_printed": "those within 4.5 Å of the defect", "the_emptied_site_x_y_z_A": [3.87, 1.37, 16.23], "atoms_x_y_z_A": "Hf 0.06 2.69 12.55; Zr 2.70 15.02 12.74; O 1.68 1.60 13.31; O 4.33 1.14 13.57; O 1.05 4.12 13.66; O 3.71 3.65 13.80; O 3.86 13.61 13.89; O 1.10 14.04 13.91; Zr 2.60 2.26 15.05; Hf 4.94 4.85 15.06; Zr 2.38 12.79 15.16; Hf 4.96 15.09 15.17; O 1.07 3.65 16.09; O 1.07 1.21 16.32; O 3.68 3.65 16.34; O 3.88 13.84 16.42; O 1.16 13.76 16.53; Zr 2.60 0.10 17.29; Hf 5.02 2.57 17.38; Zr 2.23 4.91 17.43; Hf 4.99 12.41 17.48; O 1.48 3.03 18.65; N 1.38 6.41 18.71; O 3.91 1.37 18.72; O 4.03 13.67 18.91; O 1.39 0.08 18.97; Hf 0.49 4.66 19.98; Hf 3.10 3.09 20.10; Hf 3.07 6.22 20.14; Hf 0.52 1.61 20.23; Hf 3.15 0.08 20.32; Hf 0.54 7.66 20.32; O 4.01 4.62 21.49; N 1.38 3.18 21.51; N 1.37 6.07 21.57; N 4.01 1.67 21.57; N 4.01 7.60 21.65; Hf 2.28 1.67 22.94; Hf 2.26 4.63 22.97; Hf 4.92 3.14 22.97; Hf 2.25 7.60 22.97; Hf 4.90 6.12 22.99; N 3.16 3.13 24.33; N 0.53 4.65 24.35; N 3.13 6.16 24.37; Hf 4.02 4.63 25.69"}, "notes_on_the_results": {"doubts": ["Atoms near the defect ended up to 4.2 Å from their sites, so the energy includes their moving, and it may be spread over several sites."]}, "run_times": ["r²SCAN+rVV10 relaxation of the film's bulk crystal in VASP (12 atoms): 974 s on 32 vCPUs (AMD EPYC).", "r²SCAN+rVV10, PBEsol, LDA, RPBE, TASK band edges of the film's bulk crystal in VASP (12 atoms): 110 s on 32 vCPUs (AMD EPYC).", "HSE06 band edges of the film's bulk crystal in VASP (12 atoms): 2,856 s on 32 vCPUs (AMD EPYC).", "r²SCAN+rVV10 Berry phases and PBEsol optical permittivity of the film's bulk crystal in VASP (12 atoms): 1,084 s on 32 vCPUs (AMD EPYC).", "r²SCAN+rVV10 relaxation of an electrode's bulk crystal in VASP (8 atoms): 1,082 s on 16 vCPUs (AMD EPYC).", "search for an interface's structure with the learned potential PET-MAD, 2 runs (142 atoms): 671 to 849 s each on 32 vCPUs (Intel Xeon).", "first relaxation of a capacitor with the learned potential PET-MAD, 8 runs (178 to 214 atoms): 19 to 24 s each on 8 vCPUs (AMD EPYC, Intel Xeon).", "r²SCAN+rVV10 relaxation of a capacitor in VASP, with steps from PET-MAD, 13 runs (178 to 214 atoms): 2,086 to 7,905 s each on 32 vCPUs (AMD EPYC, Intel Xeon).", "search for a defect's site with the learned potential PET-MAD, 2 runs (214 atoms): 298 to 503 s each on 32 vCPUs (AMD EPYC, Intel Xeon).", "r²SCAN+rVV10 single point of a capacitor in VASP, with Bader charges by critic2, 2 runs (214 atoms): 806 to 2,091 s each on 32 vCPUs (AMD EPYC).", "PBEsol, LDA, RPBE single points of a capacitor in VASP, 2 runs (214 atoms): 1,233 to 1,472 s each on 32 vCPUs (AMD EPYC).", "PBEsol single point of a capacitor in VASP, 2 runs (214 atoms): 874 to 1,766 s each on 32 vCPUs (AMD EPYC).", "r²SCAN+rVV10 single point of a capacitor with spin in VASP, 2 runs (214 atoms): 3,571 to 4,181 s each on 32 vCPUs (AMD EPYC, Intel Xeon).", "TASK single point of a capacitor in VASP (214 atoms): 1,430 s on 32 vCPUs (AMD EPYC).", "r²SCAN+rVV10 band edges and Berry phase of a crystal that repeats the film's middle in VASP (12 atoms): 108 s on 32 vCPUs (AMD EPYC)."]}